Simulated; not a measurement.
{"series": "Pairs of C on a site of Al with a defect on a site of Al in α-Al2O3, at the charge +2", "what_changes": "the partner", "about": "These values are gathered from the members' own records, and the series may have further members that aren't given here. A pair of members is compared in the methods that have both. The methods disagree on it if two put it in opposite orders, each by more than any stated margin, and it's otherwise too close to tell if one is within that margin. Signs are counted likewise. A percentage is null where the mean size is within the margin. Agreement between methods doesn't show that they're right.", "quantities": [{"quantity": "the relaxation volume with the Fermi level tied to the conduction band's edge, in Å³", "methods_and_checks": ["Plane-wave PAW DFT, from supercells' stresses, with each method on its own lattice. Against measurements, and as a share of their mean size, HSE06 missed the volumes of 12 dopants in Si, Ge, GaAs and diamond by 20% on average, the pressure shifts of 16 levels in Si, Ge, GaAs and InP by 19%, and the traceless dipoles of 6 defects in Si and diamond by 26%, with every clear sign right. Most of those levels' shifts are largely the band's own. No other host was checked, and so no oxide or nitride."], "members": [{"member": "C on a site of Al", "HSE06": 19.3, "DD-r²SCAN": 18.3, "r²SCAN": 18.6, "HSEsol": 18.1}, {"member": "Ga on a site of Al", "HSE06": 23.0, "DD-r²SCAN": 22.2, "r²SCAN": 22.1}, {"member": "Ge on a site of Al", "HSE06": 19.7, "DD-r²SCAN": 18.8, "r²SCAN": 19.3}, {"member": "Hf on a site of Al", "HSE06": 29.7, "DD-r²SCAN": 28.9, "r²SCAN": 29.1}, {"member": "La on a site of Al", "HSE06": 35.8, "DD-r²SCAN": 35.1, "r²SCAN": 35.5}, {"member": "Si on a site of Al", "HSE06": 15.2, "DD-r²SCAN": 14.5, "r²SCAN": 14.8}, {"member": "Zr on a site of Al", "HSE06": 30.1, "DD-r²SCAN": 29.5, "r²SCAN": 29.8}], "agreement": {"margin": 0.7, "all methods": {"on_each_member's_sign": {"agree": 7, "disagree": 0}, "on_each_pair's_order": {"agree": 19, "disagree": 0, "too_close_to_tell": 2}}, "DD-r²SCAN against HSE06": {"on_each_member's_sign": {"agree": 7, "disagree": 0}, "on_each_pair's_order": {"agree": 19, "disagree": 0, "too_close_to_tell": 2}, "mean_difference": -0.786, "mean_absolute_difference_as_percent_of_the_mean_size": 3.2, "mean_absolute_difference_in_changes_between_members_as_percent_of_their_mean_size": 1.8}, "r²SCAN against HSE06": {"on_each_member's_sign": {"agree": 7, "disagree": 0}, "on_each_pair's_order": {"agree": 19, "disagree": 0, "too_close_to_tell": 2}, "mean_difference": -0.514, "mean_absolute_difference_as_percent_of_the_mean_size": 2.1, "mean_absolute_difference_in_changes_between_members_as_percent_of_their_mean_size": 3.0}}}]}